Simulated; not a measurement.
{"formula": "FrHPO3F", "space_group": "P-1", "property": "effective masses", "method": {"name": "r²SCAN without spin–orbit coupling or phonons, as the bare bands' conductivity masses, averaged over each edge's carriers at 300 K", "program": "The DFT code and BoltzTraP2 26.3.1"}, "notes": ["A carrier's mass is the harmonic mean over directions.", "The distance to the next band is the least at one k-point, among the states within 0.1 eV of the edge.", "Spin–orbit coupling on its heavy atoms can change the masses markedly.", "Values are capped at 50 mₑ. A heavier mass is only rough, and the interpolation's noise can make it far too light.", "The remaining notes are on the crystal's structure and ground state.", "Nearly all the compounds of Fr from which the hull is built are copies of like elements' compounds, so a missing competing phase is likelier than usual.", "The gap in r²SCAN is typically 20 to 30% too narrow, by our tests."], "caution": "Some of these results are doubtful; see the notes after them.", "values": {"electron_mass_mₑ": 0.45, "electron_masses_by_direction_mₑ": {"at 13° from [011]": 0.43, "at 7° from the normal to the bc plane": 0.44, "at 13° from b": 0.47}, "electron_density_of_states_mass_mₑ": 0.44, "effective_density_of_conduction_states_at_300_K_per_cm3": 7.4e+18, "conduction_bottom_at": "Γ", "distance_to_the_next_conduction_band_eV": 2.4, "hole_mass_mₑ": 7.6, "hole_masses_by_direction_mₑ": {"at 5° from b": 3.5, "at 15° from [1−1−1]": 11, "at 22° from [101]": "over 50"}, "hole_density_of_states_mass_mₑ": 7.9, "effective_density_of_valence_states_at_300_K_per_cm3": 5.6e+20, "valence_top_at": "Γ", "distance_to_the_next_valence_band_eV": 0.28}, "structure": {"cell": {"a": 5.556, "b": 6.003, "c": 7.914, "alpha": 110.44, "beta": 101.52, "gamma": 91.11}, "sites": [["Fr", "2i", 0.0956, 0.3619, 0.2309], ["H", "2i", 0.4634, 0.8152, 0.5334], ["P", "2i", 0.3435, 0.1312, 0.7307], ["O", "2i", 0.1278, 0.1696, 0.8177], ["O", "2i", 0.3608, 0.8565, 0.6322], ["O", "2i", 0.3842, 0.2698, 0.6114], ["F", "2i", 0.4164, 0.7973, 0.1055]], "relaxed_in": "r²SCAN", "starting_structure": "a guess, made by putting other elements into another crystal's structure, with its cell estimated from like compounds, by learned potentials and a fit to DFT's volumes"}, "ground_state": {"method": "r²SCAN", "program": "dft", "energy_above_hull_meV_per_atom": 0, "magnetic_order": "none"}, "notes_on_the_results": {"notes": ["Holes, whose edge lies at Γ: 3.45 mₑ at 5° from b, 11.1 at 15° from [1−1−1] and 83 at 22° from [101], with a harmonic mean of 7.64. Their density-of-states mass, with all bands and valleys, is 7.92 mₑ. At the edge's own wavevector, the next band lies 0.49 eV lower. Among the states within 0.1 eV of the edge, that vertical distance falls to about 0.28 eV."], "on_the_method": {"known_error": "We have no test on bands as narrow as its holes', whose masses depend strongly on the functional, and whose real carriers often hop as small polarons, while in our tests the electrons' masses of 12 semiconductors were 8% off HSE06's."}}, "run_times": {"this_property": ["r²SCAN single point with band energies, 5 runs (14 atoms, 48 k-points): from 8 s (bands at 122 k-points) to 40 s (bands at 320 k-points) on 16 vCPUs, summing to 1.7 min.", "BoltzTraP2, band interpolation and Boltzmann transport (14 atoms, 4 bands, 622 irreducible k-points): 11 s on 4 vCPUs (AMD EPYC).", "Together these used 27 vCPU-minutes."]}}